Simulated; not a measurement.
{"formula": "RbTiPo2", "space_group": "C2/c", "property": "band gap", "method": {"name": "HSE06, without phonons or spin–orbit coupling, but for the values that name the coupling", "program": "dft", "known_error": "In our tests on 44 magnetic insulators of 3d metals, HSE06 missed the measured gap, mostly an edge of absorption, by 0.7 eV on average, and was usually too wide."}, "notes": ["Whether the gap is direct is judged in the zone of the magnetic cell, which is twice as large as the crystal's primitive cell and folds its bands.", "HSE06 can hold up moments and open a false gap in a compound that is really a metal, as many with one d electron or a mixed valence are.", "That is with the moments along c, and is only an estimate, since a magnet's band edges may be other states in the two methods.", "The remaining notes are on the crystal's structure and ground state.", "Nearly all the compounds of Po from which the hull is built are copies of like elements' compounds, so a missing competing phase is likelier than usual.", "r²SCAN+rVV10 can choose the wrong magnetic order, or give one to a crystal that really has none."], "caution": "The crystal's structure or ground state is in some doubt; see the notes after the results.", "values": {"band_gap_eV": 1.68, "gap_type": "direct", "least_direct_gap_eV": 1.68, "band_gap_with_spin_orbit_eV": 1.61}, "structure": {"cell": {"a": 8.123, "b": 13.35, "c": 6.506, "beta": 114.63}, "sites": [["Rb", "4e", 0, 0.1394, 0.25], ["Ti", "4e", 0, 0.5022, 0.25], ["Po", "8f", 0.2132, 0.3825, 0.1149]], "relaxed_in": "r²SCAN+rVV10", "starting_structure": "a guess, made by putting other elements into another crystal's structure, with its cell estimated from like compounds, by learned potentials and a fit to DFT's volumes"}, "ground_state": {"method": "r²SCAN+rVV10", "program": "dft", "energy_above_hull_meV_per_atom": 0, "band_gap_eV": 0.95, "band_gap_with_spin_orbit_eV": 0.88, "magnetic_order": "antiferromagnetic"}, "notes_on_the_results": {"notes": ["The gap with spin–orbit coupling is HSE06's, less the 0.07 eV that the coupling takes from the gap in r²SCAN+rVV10 on this structure.", "The coupling changes the ground state's gap by at most a third, and on average narrows its direct gaps by under a third of the least one, so the bands are taken not to be inverted by it.", "The remaining notes are on the crystal's structure and ground state.", "The ground state's band edges weren't searched for again with spin–orbit coupling, so its gap with that may be too wide."]}, "run_times": {"this_property": ["HSE06 single point with band energies (16 atoms, 18 k-points, bands at 10 k-points, spin-polarised): 3.2 min on 32 vCPUs (Intel Xeon)."]}}